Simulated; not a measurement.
{"series": "Adsorption of water and the alcohols, ROH, on chlorinated α-Al₂O₃(0001), with 5.1 terminal Cl and 5.1 bridging OH per nm²", "what_changes": "the group R", "about": "These values are gathered from the members' own records, and the series may have further members that aren't given here. A pair of members is compared in the methods that have both. The methods disagree on it if two put it in opposite orders, each by more than any stated margin, and it's otherwise too close to tell if one is within that margin. Signs are counted likewise. A percentage is null where the mean size is within the margin. Agreement between methods doesn't show that they're right.", "quantities": [{"quantity": "adsorption energy, in eV", "methods_and_checks": ["Plane-wave PAW DFT, with one adsorbate in a periodic slab's cell. A learned potential proposed the poses, r²SCAN+rVV10 relaxed the best, and the other functionals took its lowest structure, which they relaxed again on metals and left as it was elsewhere, so another form may be lower in them. Each value is for the lowest structure found in which the adsorbate stays whole, counted from the clean slab and the free adsorbate, and is negative for binding. A member that reacted in every start, or in effect in its lowest structure, is missing. Reactions weren't searched for and no barrier was calculated, so a member with no remark on a lower product may be only metastable too. Members can also differ in their cell, as each one's coverage shows, and unlike surfaces in their slab's thickness and in how fully they're ended."], "members": [{"member": "H2O", "note": "0.7 per nm²; O bonded to the surface's Al at 1.99 Å, hydrogen-bonded; its class is unchecked against measurements", "r²SCAN+rVV10": -0.86, "rev-vdW-DF2": -0.74, "RPBE-D3": -0.6, "HSE06-D3": -0.75, "ωB97M-V": -0.8}, {"member": "MeOH", "note": "0.7 per nm²; O bonded to the surface's Al at 2.12 Å, hydrogen-bonded, reaching below the outermost atoms; its class is unchecked against measurements", "r²SCAN+rVV10": -1.01, "rev-vdW-DF2": -0.91, "RPBE-D3": -0.76, "HSE06-D3": -0.93, "ωB97M-V": -1.0}, {"member": "EtOH", "note": "0.7 per nm²; O bonded to the surface's Al at 2.08 Å, hydrogen-bonded, reaching below the outermost atoms; its class is unchecked against measurements", "r²SCAN+rVV10": -1.13, "rev-vdW-DF2": -1.0, "RPBE-D3": -0.86, "HSE06-D3": -1.05, "ωB97M-V": -1.13}], "agreement": {"margin": 0.05, "all methods": {"on_each_member's_sign": {"agree": 3, "disagree": 0}, "on_each_pair's_order": {"agree": 3, "disagree": 0}}, "rev-vdW-DF2 against r²SCAN+rVV10": {"on_each_member's_sign": {"agree": 3, "disagree": 0}, "on_each_pair's_order": {"agree": 3, "disagree": 0}, "mean_difference": 0.117, "mean_absolute_difference_as_percent_of_the_mean_size": 11.7, "mean_absolute_difference_in_changes_between_members_as_percent_of_their_mean_size": 11.1}, "RPBE-D3 against r²SCAN+rVV10": {"on_each_member's_sign": {"agree": 3, "disagree": 0}, "on_each_pair's_order": {"agree": 3, "disagree": 0}, "mean_difference": 0.26, "mean_absolute_difference_as_percent_of_the_mean_size": 26.0, "mean_absolute_difference_in_changes_between_members_as_percent_of_their_mean_size": 7.4}, "HSE06-D3 against r²SCAN+rVV10": {"on_each_member's_sign": {"agree": 3, "disagree": 0}, "on_each_pair's_order": {"agree": 3, "disagree": 0}, "mean_difference": 0.09, "mean_absolute_difference_as_percent_of_the_mean_size": 9.0, "mean_absolute_difference_in_changes_between_members_as_percent_of_their_mean_size": 11.1}, "ωB97M-V against r²SCAN+rVV10": {"on_each_member's_sign": {"agree": 3, "disagree": 0}, "on_each_pair's_order": {"agree": 3, "disagree": 0}, "mean_difference": 0.0233, "mean_absolute_difference_as_percent_of_the_mean_size": 2.3, "mean_absolute_difference_in_changes_between_members_as_percent_of_their_mean_size": 22.2}}}]}